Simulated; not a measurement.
{"series": "Clusters of 6 Al atoms", "what_changes": "the substrate", "about": "These values are gathered from the members' own records, and the series may have further members that aren't given here. A pair of members is compared in the methods that have both. The methods disagree on it if two put it in opposite orders, each by more than any stated margin, and it's otherwise too close to tell if one is within that margin. Signs are counted likewise. A percentage is null where the mean size is within the margin. Agreement between methods doesn't show that they're right.", "quantities": [{"quantity": "heaped less flat, for the whole cluster (positive if flat is lower), in eV", "methods_and_checks": ["Slab DFT in our DFT code, on the lowest flat and heaped clusters that a search with learned potentials and DFT found. Each semilocal method relaxed those, and any hybrid's or VASP's values are single points. A positive binding is a gain. One that breaks or much stretches a bond of the slab counts as reacted, and is used only where no other was found, or where most clusters react. A cluster is heaped if an atom sits on top of others, or stands over 1.2 Å above one and clearly further from the slab, so an upright one counts. Any other is called flat, and can be tilted, puckered or even three-dimensional. Either may be a saddle. This method missed our own marks against measurements. In r²SCAN+rVV10, dimers' binding on metals had a median error of 47% (0.09 eV; always guessing the measured median gives 34%), too strong in 6 of 14, with the right sign in 10 of 11 changes over 0.1 eV. Lone atoms' binding, nearly all on metals, had a median error of 26% (0.53 eV; always guessing the measured median gives 15%), too strong in 21 of 26, with the right sign in 48 of 62 changes over 0.1 eV. Whether the flat cluster of six is the lower gave the observed wetting in 50 of 59 pairs, and wrongly said 'wets' in 9 and 'does not wet' in 0, while guessing that metals alone are wetted gets 50. No nitride, silica or passivated face was among these. The search can miss a form's lowest cluster, and the slab, its mesh or a sheet's cell can be too small. A search of twice the effort from another seed, on 25 random pairs whose surface mostly stays intact, ended over 0.1 eV lower for 8 of 129 structures and as much higher for 1 (by at most 1.2 eV, or 11% of that one's binding against free atoms). It found 6 forms that the first hadn't, and missed 3. With a denser mesh (and a metal one layer thicker) or a wider sheet, the binding per atom of 12 clusters of four against free atoms moved by at most 0.09 eV (2%). Heaped less flat moved by at most 0.11 eV (10% of its mean size), but for one case whose new search missed the lowest heap, by 2.0 eV."], "members": [{"member": "4H-SiC(0001), with one H on each top Si atom", "note": "In PBEsol its lone adatom is another, from a wider search. Its own record lists doubts.", "r²SCAN+rVV10": -1.01, "PBEsol": -1.37, "rev-vdW-DF2": -0.8, "HSE06+D3(BJ)": -0.79}, {"member": "Ag(111)", "r²SCAN+rVV10": 0.62, "RPBE": 0.48, "PBEsol": 0.6}, {"member": "Al(111)", "note": "Its own record lists doubts.", "r²SCAN+rVV10": 0.57, "RPBE": 0.44, "PBEsol": 0.44}, {"member": "Co(0001)", "note": "Its own record lists doubts.", "RPBE": 1.99, "r²SCAN+rVV10": 1.16}, {"member": "Cu(100)", "note": "Its own record lists doubts.", "r²SCAN+rVV10": 0.71, "RPBE": 0.45, "PBEsol": 0.7}, {"member": "Cu(111)", "note": "Its own record lists doubts.", "r²SCAN+rVV10": 1.12, "RPBE": 0.91}, {"member": "Ir(111)", "note": "Its own record lists doubts.", "r²SCAN+rVV10": 2.03, "RPBE": 1.61, "PBEsol": 1.89}, {"member": "Mo(110)", "r²SCAN+rVV10": 1.15, "RPBE": 0.92, "PBEsol": 1.14}, {"member": "Pt(111)", "note": "A reacted structure lies 1.6 eV lower in r²SCAN+rVV10. Its own record lists doubts.", "r²SCAN+rVV10": 1.84, "RPBE": 1.39, "PBEsol": 1.73}, {"member": "Rh(111)", "note": "Its own record lists doubts.", "PBEsol": 2.54, "r²SCAN+rVV10": 2.63, "RPBE": 2.17}, {"member": "Ru(0001), with a full layer of H in fcc hollows", "note": "A reacted structure lies 0.9 eV lower in r²SCAN+rVV10. Its own record lists doubts.", "r²SCAN+rVV10": 0.44, "RPBE": 0.0, "PBEsol": 0.67}, {"member": "Ru(0001), with a quarter layer of O in hcp hollows (2×2)", "note": "A reacted structure lies 5.2 eV lower in r²SCAN+rVV10. Its own record lists doubts.", "r²SCAN+rVV10": 1.1, "PBEsol": 1.22}, {"member": "Si(111), with one CH₃ on each top Si atom", "note": "A cluster on top may be only metastable, and bindings can't be compared between metals here. Its own record lists doubts.", "r²SCAN+rVV10": -0.88, "PBEsol": -1.07, "rev-vdW-DF2": -0.71, "HSE06+D3(BJ)": -0.75}, {"member": "Ta(110)", "r²SCAN+rVV10": 0.33, "RPBE": 0.21, "PBEsol": 0.37}, {"member": "Ti(0001)", "note": "A reacted structure lies 0.4 eV lower in PBEsol. Its own record lists doubts.", "PBEsol": 0.44, "r²SCAN+rVV10": 0.27, "RPBE": 0.48}, {"member": "TiN(111), with a full layer of F in the places of the next N", "note": "A reacted structure lies 3.5 eV lower in r²SCAN+rVV10. Its own record lists doubts.", "r²SCAN+rVV10": -0.75, "PBEsol": -0.92}, {"member": "TiN(111), with a full layer of NH in the places of the next N", "note": "A reacted structure lies 4.3 eV lower in r²SCAN+rVV10. Its own record lists doubts.", "r²SCAN+rVV10": -2.26, "RPBE": -2.68, "PBEsol": -1.6}, {"member": "TiN(111), with a full layer of O in the places of the next N", "note": "Its flat form's atoms differ in height by 1.2 Å, so that form isn't a level layer. Its own record lists doubts.", "r²SCAN+rVV10": -0.11, "RPBE": -0.28, "PBEsol": 0.07}, {"member": "W(110)", "r²SCAN+rVV10": 1.18, "RPBE": 0.93, "PBEsol": 1.14}, {"member": "a free monolayer of MoS₂, with one top S in 16 missing", "note": "Its flat form's atoms differ in height by 1.9 Å, so that form isn't a level layer. Its own record lists doubts.", "r²SCAN+rVV10": -0.34, "PBEsol": -0.1, "rev-vdW-DF2": -0.01, "HSE06+D3(BJ)": -0.16}, {"member": "bare C54-TiSi₂(001)", "note": "Its own record lists doubts.", "r²SCAN+rVV10": 0.27, "RPBE": 0.16, "PBEsol": 0.24}, {"member": "bare CoSi₂(111), ending in a Si–Co–Si trilayer", "note": "Its own record lists doubts.", "r²SCAN+rVV10": 0.87, "RPBE": 0.89}, {"member": "bare GaAs(110)", "note": "Its flat form's atoms differ in height by 1.4 Å, so that form isn't a level layer. Its own record lists doubts.", "r²SCAN+rVV10": 0.56, "PBEsol": 0.39, "rev-vdW-DF2": 0.52, "HSE06+D3(BJ)": 0.57}, {"member": "bare GaN(10-10)", "note": "Its flat form's atoms differ in height by 0.9 Å, so that form isn't a level layer. Its own record lists doubts.", "r²SCAN+rVV10": 0.84, "PBEsol": 0.85, "rev-vdW-DF2": 0.94, "HSE06+D3(BJ)": 0.78}, {"member": "bare Ge(100), with buckled dimers (p(2×2))", "note": "Its flat form's atoms differ in height by 1.8 Å, so that form isn't a level layer. Its heaped form reaches 1.3 Å deeper than the flat one, into the surface or a hollow of it, and so isn't a mound on top. Its own record lists doubts.", "r²SCAN+rVV10": 0.68, "PBEsol": 0.15, "rev-vdW-DF2": 0.34, "HSE06+D3(BJ)": 0.43}, {"member": "bare InP(110)", "note": "Its flat form's atoms differ in height by 1.5 Å, so that form isn't a level layer. Its own record lists doubts.", "r²SCAN+rVV10": 0.36, "PBEsol": 0.19, "rev-vdW-DF2": 0.18, "HSE06+D3(BJ)": 0.25}, {"member": "bare MgO(100)", "note": "Its own record lists doubts.", "r²SCAN+rVV10": 0.01, "PBEsol": 0.08, "rev-vdW-DF2": 0.14, "HSE06+D3(BJ)": 0.15}, {"member": "bare RuAl(110)", "note": "Its own record lists doubts.", "PBEsol": 1.29, "r²SCAN+rVV10": 1.31, "RPBE": 0.98}, {"member": "bare RuO₂(110)", "note": "A reacted structure lies 6.5 eV lower in PBEsol. Its own record lists doubts.", "PBEsol": 0.97, "r²SCAN+rVV10": 0.89, "RPBE": 0.65}, {"member": "bare Si(100), with buckled dimers (p(2×2))", "note": "Its flat form's atoms differ in height by 1.3 Å, so that form isn't a level layer. In rev-vdW-DF2 its lone adatom is another, from a wider search. Its own record lists doubts.", "r²SCAN+rVV10": 0.98, "PBEsol": 0.89, "rev-vdW-DF2": 0.97, "HSE06+D3(BJ)": 0.93}, {"member": "bare TaC(100)", "note": "Its own record lists doubts.", "r²SCAN+rVV10": 0.08, "RPBE": -0.05, "PBEsol": 0.16}, {"member": "bare TiN(100)", "note": "Its own record lists doubts.", "r²SCAN+rVV10": 0.66, "RPBE": 0.41, "PBEsol": 0.71}, {"member": "bare TiN(111), ending in Ti", "note": "Its own record lists doubts.", "PBEsol": 1.15, "r²SCAN+rVV10": 1.16, "RPBE": 1.05}, {"member": "bare ZrN(100)", "note": "Its own record lists doubts.", "r²SCAN+rVV10": 0.67, "RPBE": 0.35, "PBEsol": 0.61}, {"member": "bare cubic TaN(100), distorted", "note": "Its own record lists doubts.", "PBEsol": 0.0, "r²SCAN+rVV10": 0.05, "RPBE": -0.29}, {"member": "bare monoclinic HfO₂(-111)", "note": "Its flat form's atoms differ in height by 1.1 Å, so that form isn't a level layer. Its own record lists doubts.", "r²SCAN+rVV10": -0.34, "PBEsol": -0.43, "rev-vdW-DF2": -0.44, "HSE06+D3(BJ)": -0.31}, {"member": "bare tetragonal W₂N(001), of the β-Mo₂N type", "note": "Its own record lists doubts.", "PBEsol": 0.83, "r²SCAN+rVV10": 0.9, "RPBE": 0.35}, {"member": "bare α-Al₂O₃(0001)", "note": "Its flat form's atoms differ in height by 1.8 Å, so that form isn't a level layer.", "r²SCAN+rVV10": -0.33, "HSE06+D3(BJ)": -0.69}, {"member": "bare β-Mo₂N(001)", "note": "Its own record lists doubts.", "PBEsol": 0.91, "r²SCAN+rVV10": 0.92, "RPBE": 0.44}, {"member": "bare β-Si₃N₄(0001)", "note": "Its flat form's atoms differ in height by 0.8 Å, so that form isn't a level layer. Its own record lists doubts.", "r²SCAN+rVV10": 0.68, "PBEsol": 0.68, "rev-vdW-DF2": 0.63, "HSE06+D3(BJ)": 0.71}, {"member": "bare θ-TaN(0001), ending in Ta", "note": "Its own record lists doubts.", "PBEsol": 1.78, "r²SCAN+rVV10": 1.65, "RPBE": 1.61}, {"member": "graphene", "note": "Its own record lists doubts.", "r²SCAN+rVV10": -0.79, "PBEsol": -0.87, "rev-vdW-DF2": -0.45}, {"member": "hydroxylated monoclinic HfO₂(-111), with 2.3 terminal OH and 2.3 bridging OH per nm²", "note": "Its flat form's atoms differ in height by 0.9 Å, so that form isn't a level layer. A reacted structure lies 0.8 eV lower in r²SCAN+rVV10. Its own record lists doubts.", "r²SCAN+rVV10": -0.65, "PBEsol": -0.39, "rev-vdW-DF2": -0.48, "HSE06+D3(BJ)": -0.61}, {"member": "hydroxylated α-Al₂O₃(0001), with 15.3 bridging OH per nm²", "note": "Its flat form's atoms differ in height by 1.1 Å, so that form isn't a level layer. A reacted structure lies 1.2 eV lower in r²SCAN+rVV10. In PBEsol its lone adatom is another, from a wider search. Its own record lists doubts.", "r²SCAN+rVV10": -1.58, "PBEsol": -1.53, "rev-vdW-DF2": -1.32, "HSE06+D3(BJ)": -1.61}, {"member": "monolayer 1T-HfS₂", "note": "Its own record lists doubts.", "r²SCAN+rVV10": -0.06, "PBEsol": -0.21, "HSE06+D3(BJ)": 0.2}, {"member": "monolayer 1T-PtSe₂", "note": "A reacted structure lies 3.7 eV lower in r²SCAN+rVV10. Its own record lists doubts.", "PBEsol": -0.45, "rev-vdW-DF2": -0.05, "HSE06+D3(BJ)": 0.36}, {"member": "monolayer MoSe₂", "r²SCAN+rVV10": -0.88, "PBEsol": -1.15, "rev-vdW-DF2": -0.74, "HSE06+D3(BJ)": -0.7}, {"member": "monolayer MoS₂", "note": "Its own record lists doubts.", "r²SCAN+rVV10": -0.6, "PBEsol": -0.76, "rev-vdW-DF2": -0.32, "HSE06+D3(BJ)": -0.36}, {"member": "monolayer MoTe₂", "note": "Its own record lists doubts.", "r²SCAN+rVV10": -0.79, "PBEsol": -0.78, "rev-vdW-DF2": -0.61, "HSE06+D3(BJ)": -0.4}, {"member": "monolayer WSe₂", "note": "Its flat form's atoms differ in height by 0.9 Å, so that form isn't a level layer. Its own record lists doubts.", "r²SCAN+rVV10": -0.97, "PBEsol": -1.01, "rev-vdW-DF2": -0.81, "HSE06+D3(BJ)": -0.7}, {"member": "monolayer WS₂", "note": "Its own record lists doubts.", "r²SCAN+rVV10": -0.77, "PBEsol": -1.07, "rev-vdW-DF2": -0.63, "HSE06+D3(BJ)": -0.59}, {"member": "monolayer h-BN", "r²SCAN+rVV10": -0.77, "PBEsol": -0.92, "rev-vdW-DF2": -0.57, "HSE06+D3(BJ)": -0.55}, {"member": "α-cristobalite SiO₂(101) with 2.4 OSiMe₃ and 2.4 OH per nm²", "note": "Its flat form's atoms differ in height by 1.0 Å, so that form isn't a level layer. Its heaped form reaches 3.6 Å deeper than the flat one, into the surface or a hollow of it, and so isn't a mound on top. A reacted structure lies 3.7 eV lower in r²SCAN+rVV10. Its own record lists doubts.", "r²SCAN+rVV10": -1.07, "PBEsol": -0.96, "rev-vdW-DF2": -0.75, "HSE06+D3(BJ)": -1.05}, {"member": "α-cristobalite SiO₂(101) with 4.9 F per nm²", "note": "Its flat form's atoms differ in height by 1.0 Å, so that form isn't a level layer. A reacted structure lies 1.2 eV lower in r²SCAN+rVV10. Its own record lists doubts.", "r²SCAN+rVV10": -0.97, "PBEsol": -1.01, "rev-vdW-DF2": -0.77, "HSE06+D3(BJ)": -0.8}, {"member": "α-cristobalite SiO₂(101) with 4.9 single silanols per nm²", "note": "Its flat form's atoms differ in height by 0.9 Å, so that form isn't a level layer. A reacted structure lies 1.3 eV lower in r²SCAN+rVV10. Its own record lists doubts.", "r²SCAN+rVV10": -0.9, "PBEsol": -0.91, "rev-vdW-DF2": -0.66, "HSE06+D3(BJ)": -0.88}, {"member": "β-Si₃N₄(10-10) with 4.5 NH₂ and 4.5 NH per nm²", "note": "Its flat form's atoms differ in height by 1.0 Å, so that form isn't a level layer. Its own record lists doubts.", "r²SCAN+rVV10": -0.87, "HSE06+D3(BJ)": -0.77}, {"member": "θ-TaN(0001), with a full layer of NH in the places of the next N", "note": "A reacted structure lies 2.9 eV lower in PBEsol. Its own record lists doubts.", "PBEsol": -2.88, "r²SCAN+rVV10": -3.66, "RPBE": -3.81}]}, {"quantity": "binding per atom, against lone adatoms, in eV", "methods_and_checks": ["Slab DFT in our DFT code, on the lowest flat and heaped clusters that a search with learned potentials and DFT found. Each semilocal method relaxed those, and any hybrid's or VASP's values are single points. A positive binding is a gain. One that breaks or much stretches a bond of the slab counts as reacted, and is used only where no other was found, or where most clusters react. A cluster is heaped if an atom sits on top of others, or stands over 1.2 Å above one and clearly further from the slab, so an upright one counts. Any other is called flat, and can be tilted, puckered or even three-dimensional. Either may be a saddle. This method missed our own marks against measurements. In r²SCAN+rVV10, dimers' binding on metals had a median error of 47% (0.09 eV; always guessing the measured median gives 34%), too strong in 6 of 14, with the right sign in 10 of 11 changes over 0.1 eV. Lone atoms' binding, nearly all on metals, had a median error of 26% (0.53 eV; always guessing the measured median gives 15%), too strong in 21 of 26, with the right sign in 48 of 62 changes over 0.1 eV. Whether the flat cluster of six is the lower gave the observed wetting in 50 of 59 pairs, and wrongly said 'wets' in 9 and 'does not wet' in 0, while guessing that metals alone are wetted gets 50. No nitride, silica or passivated face was among these. The search can miss a form's lowest cluster, and the slab, its mesh or a sheet's cell can be too small. A search of twice the effort from another seed, on 25 random pairs whose surface mostly stays intact, ended over 0.1 eV lower for 8 of 129 structures and as much higher for 1 (by at most 1.2 eV, or 11% of that one's binding against free atoms). It found 6 forms that the first hadn't, and missed 3. With a denser mesh (and a metal one layer thicker) or a wider sheet, the binding per atom of 12 clusters of four against free atoms moved by at most 0.09 eV (2%). Heaped less flat moved by at most 0.11 eV (10% of its mean size), but for one case whose new search missed the lowest heap, by 2.0 eV."], "members": [{"member": "4H-SiC(0001), with one H on each top Si atom", "note": "In PBEsol its lone adatom is another, from a wider search. Its own record lists doubts.", "r²SCAN+rVV10": 1.87, "PBEsol": 1.68, "rev-vdW-DF2": 1.61, "HSE06+D3(BJ)": 1.59}, {"member": "Ag(111)", "r²SCAN+rVV10": 0.8, "RPBE": 0.76, "PBEsol": 0.67}, {"member": "Al(111)", "note": "Its own record lists doubts.", "r²SCAN+rVV10": 0.52, "RPBE": 0.44, "PBEsol": 0.5}, {"member": "Co(0001)", "note": "Its own record lists doubts.", "RPBE": 0.43, "r²SCAN+rVV10": 0.27}, {"member": "Cu(100)", "note": "Its own record lists doubts.", "r²SCAN+rVV10": 0.27, "RPBE": 0.28, "PBEsol": 0.26}, {"member": "Cu(111)", "note": "Its own record lists doubts.", "r²SCAN+rVV10": 0.51, "RPBE": 0.49, "PBEsol": 0.49}, {"member": "Ir(111)", "note": "Its own record lists doubts.", "r²SCAN+rVV10": 0.23, "RPBE": 0.23, "PBEsol": 0.23}, {"member": "Mo(110)", "r²SCAN+rVV10": 0.34, "RPBE": 0.3, "PBEsol": 0.33}, {"member": "Pt(111)", "note": "A reacted structure lies 1.6 eV lower in r²SCAN+rVV10. Its own record lists doubts.", "r²SCAN+rVV10": -0.17, "RPBE": -0.14, "PBEsol": -0.14}, {"member": "Rh(111)", "note": "Its own record lists doubts.", "PBEsol": 0.22, "r²SCAN+rVV10": 0.22, "RPBE": 0.22}, {"member": "Ru(0001)", "note": "Its own record lists doubts.", "r²SCAN+rVV10": 0.27, "RPBE": 0.27, "PBEsol": 0.28}, {"member": "Ru(0001), with a full layer of H in fcc hollows", "note": "A reacted structure lies 0.9 eV lower in r²SCAN+rVV10. Its own record lists doubts.", "r²SCAN+rVV10": 0.56, "RPBE": 0.52, "PBEsol": 0.58}, {"member": "Ru(0001), with a quarter layer of O in hcp hollows (2×2)", "note": "A reacted structure lies 5.2 eV lower in r²SCAN+rVV10. Its own record lists doubts.", "r²SCAN+rVV10": 0.17, "PBEsol": 0.19}, {"member": "Si(111), with one CH₃ on each top Si atom", "note": "A cluster on top may be only metastable, and bindings can't be compared between metals here. Its own record lists doubts.", "r²SCAN+rVV10": 1.93, "PBEsol": 2.0, "rev-vdW-DF2": 1.75, "HSE06+D3(BJ)": 1.73}, {"member": "Si(111), with one H on each top Si atom", "note": "A reacted structure lies 3.0 eV lower in r²SCAN+rVV10. Its own record lists doubts.", "r²SCAN+rVV10": 1.38, "HSE06+D3(BJ)": 1.11}, {"member": "Ta(110)", "r²SCAN+rVV10": 0.37, "RPBE": 0.34, "PBEsol": 0.41}, {"member": "Ti(0001)", "note": "A reacted structure lies 0.4 eV lower in PBEsol. Its own record lists doubts.", "PBEsol": 0.31, "r²SCAN+rVV10": 0.42, "RPBE": 0.3}, {"member": "TiN(111), with a full layer of F in the places of the next N", "note": "A reacted structure lies 3.5 eV lower in r²SCAN+rVV10. Its own record lists doubts.", "r²SCAN+rVV10": 1.08, "RPBE": 0.87, "PBEsol": 0.97}, {"member": "TiN(111), with a full layer of NH in the places of the next N", "note": "A reacted structure lies 4.3 eV lower in r²SCAN+rVV10. Its own record lists doubts.", "r²SCAN+rVV10": -0.34, "RPBE": -0.19, "PBEsol": -0.43}, {"member": "TiN(111), with a full layer of O in the places of the next N", "note": "Its flat form's atoms differ in height by 1.2 Å, so that form isn't a level layer. Its own record lists doubts.", "r²SCAN+rVV10": -0.26, "RPBE": -0.16, "PBEsol": -0.21}, {"member": "W(110)", "r²SCAN+rVV10": 0.36, "RPBE": 0.33, "PBEsol": 0.37}, {"member": "a free monolayer of MoS₂, with one top S in 16 missing", "note": "The lone adatom sits in the cell's one vacancy, so a binding against lone adatoms or smaller clusters sets one cluster on one vacancy against parts that each have their own. It's far weaker than the binding of an atom that arrives over the perfect sheet, and a negative value doesn't mean that the atoms repel. Its flat form's atoms differ in height by 1.9 Å, so that form isn't a level layer. Its own record lists doubts.", "r²SCAN+rVV10": -0.12, "PBEsol": 0.0, "rev-vdW-DF2": 0.04, "HSE06+D3(BJ)": -0.43}, {"member": "bare C54-TiSi₂(001)", "note": "Its own record lists doubts.", "r²SCAN+rVV10": 0.44, "RPBE": 0.43, "PBEsol": 0.47}, {"member": "bare CoSi₂(111), ending in a Si–Co–Si trilayer", "note": "Its own record lists doubts.", "r²SCAN+rVV10": -0.66, "RPBE": -0.43}, {"member": "bare GaAs(110)", "note": "Its flat form's atoms differ in height by 1.4 Å, so that form isn't a level layer. Its own record lists doubts.", "r²SCAN+rVV10": 0.77, "PBEsol": 0.62, "rev-vdW-DF2": 0.65, "HSE06+D3(BJ)": 0.81}, {"member": "bare GaN(10-10)", "note": "Its flat form's atoms differ in height by 0.9 Å, so that form isn't a level layer. Its own record lists doubts.", "r²SCAN+rVV10": 0.66, "PBEsol": 0.78, "rev-vdW-DF2": 0.62, "HSE06+D3(BJ)": 0.71}, {"member": "bare Ge(100), with buckled dimers (p(2×2))", "note": "Its flat form's atoms differ in height by 1.8 Å, so that form isn't a level layer. Its heaped form reaches 1.3 Å deeper than the flat one, into the surface or a hollow of it, and so isn't a mound on top. Its own record lists doubts.", "r²SCAN+rVV10": 0.47, "PBEsol": 0.46, "rev-vdW-DF2": 0.5, "HSE06+D3(BJ)": 0.58}, {"member": "bare InP(110)", "note": "Its flat form's atoms differ in height by 1.5 Å, so that form isn't a level layer. Its own record lists doubts.", "r²SCAN+rVV10": 0.56, "PBEsol": 0.51, "rev-vdW-DF2": 0.44, "HSE06+D3(BJ)": 0.63}, {"member": "bare MgO(100)", "note": "Its own record lists doubts.", "r²SCAN+rVV10": 1.17, "PBEsol": 1.3, "rev-vdW-DF2": 1.13, "HSE06+D3(BJ)": 1.21}, {"member": "bare RuAl(110)", "note": "Its own record lists doubts.", "PBEsol": -0.01, "RPBE": 0.02}, {"member": "bare RuO₂(110)", "note": "A reacted structure lies 6.5 eV lower in PBEsol. Its own record lists doubts.", "PBEsol": 0.27, "r²SCAN+rVV10": -0.04, "RPBE": 0.06}, {"member": "bare Si(100), with buckled dimers (p(2×2))", "note": "Its flat form's atoms differ in height by 1.3 Å, so that form isn't a level layer. In rev-vdW-DF2 its lone adatom is another, from a wider search. Its own record lists doubts.", "r²SCAN+rVV10": 0.46, "PBEsol": 0.39, "rev-vdW-DF2": 0.43, "HSE06+D3(BJ)": 0.56}, {"member": "bare TaC(100)", "note": "Its own record lists doubts.", "r²SCAN+rVV10": 0.32, "RPBE": 0.34, "PBEsol": 0.36}, {"member": "bare TiC(100)", "note": "Its own record lists doubts.", "r²SCAN+rVV10": 0.98, "RPBE": 0.88, "PBEsol": 1.0}, {"member": "bare TiN(100)", "note": "Its own record lists doubts.", "r²SCAN+rVV10": 0.62, "RPBE": 0.62, "PBEsol": 0.69}, {"member": "bare TiN(111), ending in Ti", "note": "Its own record lists doubts.", "PBEsol": 0.64, "r²SCAN+rVV10": 0.63, "RPBE": 0.58}, {"member": "bare WC(0001), ending in W", "note": "In PBEsol and RPBE a structure is from another search. Its own record lists doubts.", "r²SCAN+rVV10": 1.06, "RPBE": 1.0, "PBEsol": 1.1}, {"member": "bare ZrN(100)", "note": "Its own record lists doubts.", "r²SCAN+rVV10": 0.19, "RPBE": 0.28, "PBEsol": 0.36}, {"member": "bare cubic TaN(100), distorted", "note": "Its own record lists doubts.", "PBEsol": 0.27, "r²SCAN+rVV10": 0.2, "RPBE": 0.23}, {"member": "bare monoclinic HfO₂(-111)", "note": "Its flat form's atoms differ in height by 1.1 Å, so that form isn't a level layer. Its own record lists doubts.", "r²SCAN+rVV10": 0.6, "PBEsol": 0.67, "rev-vdW-DF2": 0.59, "HSE06+D3(BJ)": 0.66}, {"member": "bare tetragonal W₂N(001), of the β-Mo₂N type", "note": "Its own record lists doubts.", "PBEsol": -0.01, "r²SCAN+rVV10": 0.02, "RPBE": -0.01}, {"member": "bare α-Al₂O₃(0001)", "note": "Its flat form's atoms differ in height by 1.8 Å, so that form isn't a level layer.", "r²SCAN+rVV10": 0.4, "PBEsol": 0.58, "rev-vdW-DF2": 0.39, "HSE06+D3(BJ)": 0.59}, {"member": "bare β-Mo₂N(001)", "note": "Its own record lists doubts.", "PBEsol": 0.18, "r²SCAN+rVV10": 0.23, "RPBE": 0.22}, {"member": "bare β-Si₃N₄(0001)", "note": "Its flat form's atoms differ in height by 0.8 Å, so that form isn't a level layer. Its own record lists doubts.", "r²SCAN+rVV10": -0.66, "PBEsol": -0.32, "rev-vdW-DF2": -0.24, "HSE06+D3(BJ)": -0.5}, {"member": "bare θ-TaN(0001), ending in Ta", "note": "Its own record lists doubts.", "PBEsol": 0.64, "r²SCAN+rVV10": 0.56, "RPBE": 0.54}, {"member": "graphene", "note": "Its own record lists doubts.", "r²SCAN+rVV10": 1.16, "PBEsol": 0.97, "rev-vdW-DF2": 0.88}, {"member": "hydroxylated monoclinic HfO₂(-111), with 2.3 terminal OH and 2.3 bridging OH per nm²", "note": "Its flat form's atoms differ in height by 0.9 Å, so that form isn't a level layer. A reacted structure lies 0.8 eV lower in r²SCAN+rVV10. Its own record lists doubts.", "r²SCAN+rVV10": 0.4, "PBEsol": 0.55, "rev-vdW-DF2": 0.4, "HSE06+D3(BJ)": 0.45}, {"member": "hydroxylated α-Al₂O₃(0001), with 15.3 bridging OH per nm²", "note": "Its flat form's atoms differ in height by 1.1 Å, so that form isn't a level layer. A reacted structure lies 1.2 eV lower in r²SCAN+rVV10. In PBEsol its lone adatom is another, from a wider search. Its own record lists doubts.", "r²SCAN+rVV10": 1.29, "PBEsol": 1.28, "rev-vdW-DF2": 1.14, "HSE06+D3(BJ)": 1.13}, {"member": "monolayer 1T-HfS₂", "note": "Its own record lists doubts.", "r²SCAN+rVV10": 0.15, "PBEsol": -0.05, "rev-vdW-DF2": -0.1, "HSE06+D3(BJ)": 0.15}, {"member": "monolayer 1T-PtSe₂", "note": "A reacted structure lies 3.7 eV lower in r²SCAN+rVV10. Its own record lists doubts.", "r²SCAN+rVV10": 0.58, "PBEsol": 0.47, "rev-vdW-DF2": 0.36, "HSE06+D3(BJ)": 0.77}, {"member": "monolayer MoSe₂", "r²SCAN+rVV10": 0.99, "PBEsol": 0.98, "rev-vdW-DF2": 0.84, "HSE06+D3(BJ)": 0.75}, {"member": "monolayer MoS₂", "note": "Its own record lists doubts.", "r²SCAN+rVV10": 0.88, "PBEsol": 0.9, "rev-vdW-DF2": 0.71, "HSE06+D3(BJ)": 0.71}, {"member": "monolayer MoTe₂", "note": "Its own record lists doubts.", "r²SCAN+rVV10": 0.98, "PBEsol": 0.99, "rev-vdW-DF2": 0.9, "HSE06+D3(BJ)": 0.63}, {"member": "monolayer WSe₂", "note": "Its flat form's atoms differ in height by 0.9 Å, so that form isn't a level layer. Its own record lists doubts.", "r²SCAN+rVV10": 1.32, "PBEsol": 1.22, "rev-vdW-DF2": 1.08, "HSE06+D3(BJ)": 1.17}, {"member": "monolayer WS₂", "note": "Its own record lists doubts.", "r²SCAN+rVV10": 1.22, "PBEsol": 1.15, "rev-vdW-DF2": 0.98, "HSE06+D3(BJ)": 1.15}, {"member": "monolayer h-BN", "r²SCAN+rVV10": 1.87, "PBEsol": 1.89, "rev-vdW-DF2": 1.68, "HSE06+D3(BJ)": 1.66}, {"member": "α-cristobalite SiO₂(101) with 2.4 OSiMe₃ and 2.4 OH per nm²", "note": "In r²SCAN+rVV10 the lone adatom has sunk into the surface, while 4 of the 6 atoms of the cluster that the energies use lie over 1.5 Å higher. So its bindings against lone adatoms include the cost of bringing those up, and don't say how atoms bind when they meet on top of the surface. Its flat form's atoms differ in height by 1.0 Å, so that form isn't a level layer. Its heaped form reaches 3.6 Å deeper than the flat one, into the surface or a hollow of it, and so isn't a mound on top. A reacted structure lies 3.7 eV lower in r²SCAN+rVV10. Its own record lists doubts.", "r²SCAN+rVV10": 1.36, "PBEsol": 1.48, "rev-vdW-DF2": 1.19, "HSE06+D3(BJ)": 1.14}, {"member": "α-cristobalite SiO₂(101) with 4.9 F per nm²", "note": "Its flat form's atoms differ in height by 1.0 Å, so that form isn't a level layer. A reacted structure lies 1.2 eV lower in r²SCAN+rVV10. Its own record lists doubts.", "r²SCAN+rVV10": 1.91, "PBEsol": 2.07, "rev-vdW-DF2": 1.72, "HSE06+D3(BJ)": 1.7}, {"member": "α-cristobalite SiO₂(101) with 4.9 single silanols per nm²", "note": "Its flat form's atoms differ in height by 0.9 Å, so that form isn't a level layer. A reacted structure lies 1.3 eV lower in r²SCAN+rVV10. Its own record lists doubts.", "r²SCAN+rVV10": 1.58, "PBEsol": 1.57, "rev-vdW-DF2": 1.38, "HSE06+D3(BJ)": 1.41}, {"member": "β-Si₃N₄(10-10) with 4.5 NH₂ and 4.5 NH per nm²", "note": "Its flat form's atoms differ in height by 1.0 Å, so that form isn't a level layer. Its own record lists doubts.", "r²SCAN+rVV10": 1.25, "PBEsol": 1.33, "rev-vdW-DF2": 1.11, "HSE06+D3(BJ)": 1.19}, {"member": "θ-TaN(0001), with a full layer of NH in the places of the next N", "note": "A reacted structure lies 2.9 eV lower in PBEsol. Its own record lists doubts.", "PBEsol": -0.51, "r²SCAN+rVV10": -0.66, "RPBE": -0.39}]}, {"quantity": "energy per atom over the bulk metal, in eV", "methods_and_checks": ["Slab DFT in our DFT code, on the lowest flat and heaped clusters that a search with learned potentials and DFT found. Each semilocal method relaxed those, and any hybrid's or VASP's values are single points. A positive binding is a gain. One that breaks or much stretches a bond of the slab counts as reacted, and is used only where no other was found, or where most clusters react. A cluster is heaped if an atom sits on top of others, or stands over 1.2 Å above one and clearly further from the slab, so an upright one counts. Any other is called flat, and can be tilted, puckered or even three-dimensional. Either may be a saddle. This method missed our own marks against measurements. In r²SCAN+rVV10, dimers' binding on metals had a median error of 47% (0.09 eV; always guessing the measured median gives 34%), too strong in 6 of 14, with the right sign in 10 of 11 changes over 0.1 eV. Lone atoms' binding, nearly all on metals, had a median error of 26% (0.53 eV; always guessing the measured median gives 15%), too strong in 21 of 26, with the right sign in 48 of 62 changes over 0.1 eV. Whether the flat cluster of six is the lower gave the observed wetting in 50 of 59 pairs, and wrongly said 'wets' in 9 and 'does not wet' in 0, while guessing that metals alone are wetted gets 50. No nitride, silica or passivated face was among these. The search can miss a form's lowest cluster, and the slab, its mesh or a sheet's cell can be too small. A search of twice the effort from another seed, on 25 random pairs whose surface mostly stays intact, ended over 0.1 eV lower for 8 of 129 structures and as much higher for 1 (by at most 1.2 eV, or 11% of that one's binding against free atoms). It found 6 forms that the first hadn't, and missed 3. With a denser mesh (and a metal one layer thicker) or a wider sheet, the binding per atom of 12 clusters of four against free atoms moved by at most 0.09 eV (2%). Heaped less flat moved by at most 0.11 eV (10% of its mean size), but for one case whose new search missed the lowest heap, by 2.0 eV."], "members": [{"member": "4H-SiC(0001), with one H on each top Si atom", "note": "In PBEsol its lone adatom is another, from a wider search. Its own record lists doubts.", "r²SCAN+rVV10": 1.57, "PBEsol": 1.51, "rev-vdW-DF2": 1.34}, {"member": "Ag(111)", "r²SCAN+rVV10": 0.29, "RPBE": 0.37, "PBEsol": 0.25}, {"member": "Al(111)", "note": "Its own record lists doubts.", "r²SCAN+rVV10": 0.35, "RPBE": 0.27, "PBEsol": 0.34}, {"member": "Co(0001)", "note": "Its own record lists doubts.", "RPBE": -0.4, "r²SCAN+rVV10": -0.46}, {"member": "Cu(100)", "note": "Its own record lists doubts.", "r²SCAN+rVV10": -0.32, "RPBE": -0.16, "PBEsol": -0.29}, {"member": "Cu(111)", "note": "Its own record lists doubts.", "r²SCAN+rVV10": -0.1, "PBEsol": -0.07}, {"member": "Ir(111)", "note": "Its own record lists doubts.", "r²SCAN+rVV10": -1.26, "RPBE": -1.01, "PBEsol": -1.13}, {"member": "Mo(110)", "r²SCAN+rVV10": -0.81, "RPBE": -0.68, "PBEsol": -0.74}, {"member": "Pt(111)", "note": "A reacted structure lies 1.6 eV lower in r²SCAN+rVV10. Its own record lists doubts.", "r²SCAN+rVV10": -1.37, "RPBE": -1.12, "PBEsol": -1.23}, {"member": "Rh(111)", "note": "Its own record lists doubts.", "PBEsol": -1.17, "r²SCAN+rVV10": -1.23, "RPBE": -1.02}, {"member": "Ru(0001)", "note": "Its own record lists doubts.", "r²SCAN+rVV10": -1.03, "RPBE": -0.85, "PBEsol": -0.97}, {"member": "Ru(0001), with a full layer of H in fcc hollows", "note": "A reacted structure lies 0.9 eV lower in r²SCAN+rVV10. Its own record lists doubts.", "r²SCAN+rVV10": 0.17, "RPBE": 0.3, "PBEsol": 0.13}, {"member": "Ru(0001), with a quarter layer of O in hcp hollows (2×2)", "note": "A reacted structure lies 5.2 eV lower in r²SCAN+rVV10. Its own record lists doubts.", "r²SCAN+rVV10": -0.54, "PBEsol": -0.49}, {"member": "Si(111), with one CH₃ on each top Si atom", "note": "A cluster on top may be only metastable, and bindings can't be compared between metals here. Its own record lists doubts.", "r²SCAN+rVV10": 1.58, "PBEsol": 1.55, "rev-vdW-DF2": 1.36}, {"member": "Si(111), with one H on each top Si atom", "note": "A reacted structure lies 3.0 eV lower in r²SCAN+rVV10. Its own record lists doubts.", "r²SCAN+rVV10": 1.54}, {"member": "Ta(110)", "r²SCAN+rVV10": -0.6, "RPBE": -0.48, "PBEsol": -0.49}, {"member": "Ti(0001)", "note": "A reacted structure lies 0.4 eV lower in PBEsol. Its own record lists doubts.", "PBEsol": -0.42, "r²SCAN+rVV10": -0.34, "RPBE": -0.4}, {"member": "TiN(111), with a full layer of F in the places of the next N", "note": "A reacted structure lies 3.5 eV lower in r²SCAN+rVV10. Its own record lists doubts.", "r²SCAN+rVV10": 1.58, "RPBE": 1.29, "PBEsol": 1.59}, {"member": "TiN(111), with a full layer of NH in the places of the next N", "note": "A reacted structure lies 4.3 eV lower in r²SCAN+rVV10. Its own record lists doubts.", "r²SCAN+rVV10": 0.52, "RPBE": 0.52, "PBEsol": 0.47}, {"member": "TiN(111), with a full layer of O in the places of the next N", "note": "Its flat form's atoms differ in height by 1.2 Å, so that form isn't a level layer. Its own record lists doubts.", "r²SCAN+rVV10": 0.27, "RPBE": 0.32, "PBEsol": 0.28}, {"member": "W(110)", "r²SCAN+rVV10": -0.9, "RPBE": -0.75, "PBEsol": -0.8}, {"member": "a free monolayer of MoS₂, with one top S in 16 missing", "note": "Its flat form's atoms differ in height by 1.9 Å, so that form isn't a level layer. Its own record lists doubts.", "r²SCAN+rVV10": 0.88, "PBEsol": 0.85, "rev-vdW-DF2": 0.73}, {"member": "bare C54-TiSi₂(001)", "note": "Its own record lists doubts.", "r²SCAN+rVV10": -0.06, "RPBE": -0.02, "PBEsol": -0.05}, {"member": "bare CoSi₂(111), ending in a Si–Co–Si trilayer", "note": "Its own record lists doubts.", "r²SCAN+rVV10": -0.37, "RPBE": -0.23}, {"member": "bare GaAs(110)", "note": "Its flat form's atoms differ in height by 1.4 Å, so that form isn't a level layer. Its own record lists doubts.", "r²SCAN+rVV10": 0.67, "PBEsol": 0.67, "rev-vdW-DF2": 0.53}, {"member": "bare GaN(10-10)", "note": "Its flat form's atoms differ in height by 0.9 Å, so that form isn't a level layer. Its own record lists doubts.", "r²SCAN+rVV10": -0.01, "PBEsol": 0.07, "rev-vdW-DF2": -0.17}, {"member": "bare Ge(100), with buckled dimers (p(2×2))", "note": "Its flat form's atoms differ in height by 1.8 Å, so that form isn't a level layer. Its heaped form reaches 1.3 Å deeper than the flat one, into the surface or a hollow of it, and so isn't a mound on top. Its own record lists doubts.", "r²SCAN+rVV10": 0.27, "PBEsol": 0.35, "rev-vdW-DF2": 0.22}, {"member": "bare InP(110)", "note": "Its flat form's atoms differ in height by 1.5 Å, so that form isn't a level layer. Its own record lists doubts.", "r²SCAN+rVV10": 0.6, "PBEsol": 0.61, "rev-vdW-DF2": 0.46}, {"member": "bare MgO(100)", "note": "Its own record lists doubts.", "r²SCAN+rVV10": 1.09, "PBEsol": 1.1, "rev-vdW-DF2": 0.97}, {"member": "bare RuAl(110)", "note": "Its own record lists doubts.", "PBEsol": -0.76, "r²SCAN+rVV10": -0.83, "RPBE": -0.63}, {"member": "bare RuO₂(110)", "note": "A reacted structure lies 6.5 eV lower in PBEsol. Its own record lists doubts.", "PBEsol": -1.02, "r²SCAN+rVV10": -1.17, "RPBE": -0.82}, {"member": "bare Si(100), with buckled dimers (p(2×2))", "note": "Its flat form's atoms differ in height by 1.3 Å, so that form isn't a level layer. In rev-vdW-DF2 its lone adatom is another, from a wider search. Its own record lists doubts.", "r²SCAN+rVV10": 0.0, "PBEsol": 0.06, "rev-vdW-DF2": -0.08}, {"member": "bare TaC(100)", "note": "Its own record lists doubts.", "r²SCAN+rVV10": 0.07, "RPBE": 0.16, "PBEsol": 0.07}, {"member": "bare TiC(100)", "note": "Its own record lists doubts.", "r²SCAN+rVV10": -0.11, "RPBE": 0.01, "PBEsol": -0.1}, {"member": "bare TiN(100)", "note": "Its own record lists doubts.", "r²SCAN+rVV10": 0.28, "RPBE": 0.44, "PBEsol": 0.31}, {"member": "bare TiN(111), ending in Ti", "note": "Its own record lists doubts.", "PBEsol": -0.69, "r²SCAN+rVV10": -0.71, "RPBE": -0.65}, {"member": "bare WC(0001), ending in W", "note": "In PBEsol and RPBE a structure is from another search. Its own record lists doubts.", "r²SCAN+rVV10": -0.78, "RPBE": -0.63, "PBEsol": -0.73}, {"member": "bare ZrN(100)", "note": "Its own record lists doubts.", "r²SCAN+rVV10": -0.02, "RPBE": 0.19, "PBEsol": 0.09}, {"member": "bare cubic TaN(100), distorted", "note": "Its own record lists doubts.", "PBEsol": 0.18, "r²SCAN+rVV10": 0.15, "RPBE": 0.3}, {"member": "bare monoclinic HfO₂(-111)", "note": "Its flat form's atoms differ in height by 1.1 Å, so that form isn't a level layer. Its own record lists doubts.", "r²SCAN+rVV10": 0.71, "PBEsol": 0.76, "rev-vdW-DF2": 0.61}, {"member": "bare tetragonal W₂N(001), of the β-Mo₂N type", "note": "Its own record lists doubts.", "PBEsol": -0.69, "r²SCAN+rVV10": -0.79, "RPBE": -0.46}, {"member": "bare α-Al₂O₃(0001)", "note": "Its flat form's atoms differ in height by 1.8 Å, so that form isn't a level layer.", "r²SCAN+rVV10": 0.45, "PBEsol": 0.49, "rev-vdW-DF2": 0.33}, {"member": "bare β-Mo₂N(001)", "note": "Its own record lists doubts.", "PBEsol": -0.53, "r²SCAN+rVV10": -0.56, "RPBE": -0.28}, {"member": "bare β-Si₃N₄(0001)", "note": "Its flat form's atoms differ in height by 0.8 Å, so that form isn't a level layer. Its own record lists doubts.", "r²SCAN+rVV10": -0.78, "PBEsol": -0.74, "rev-vdW-DF2": -0.9}, {"member": "bare θ-TaN(0001), ending in Ta", "note": "Its own record lists doubts.", "PBEsol": -0.91, "r²SCAN+rVV10": -0.99, "RPBE": -0.84}, {"member": "graphene", "note": "Its own record lists doubts.", "r²SCAN+rVV10": 1.57, "PBEsol": 1.57, "rev-vdW-DF2": 1.37}, {"member": "hydroxylated monoclinic HfO₂(-111), with 2.3 terminal OH and 2.3 bridging OH per nm²", "note": "Its flat form's atoms differ in height by 0.9 Å, so that form isn't a level layer. A reacted structure lies 0.8 eV lower in r²SCAN+rVV10. Its own record lists doubts.", "r²SCAN+rVV10": 0.9, "PBEsol": 0.95, "rev-vdW-DF2": 0.81}, {"member": "hydroxylated α-Al₂O₃(0001), with 15.3 bridging OH per nm²", "note": "Its flat form's atoms differ in height by 1.1 Å, so that form isn't a level layer. A reacted structure lies 1.2 eV lower in r²SCAN+rVV10. In PBEsol its lone adatom is another, from a wider search. Its own record lists doubts.", "r²SCAN+rVV10": 1.13, "PBEsol": 1.14, "rev-vdW-DF2": 0.97}, {"member": "monolayer 1T-HfS₂", "note": "Its own record lists doubts.", "r²SCAN+rVV10": 1.21, "PBEsol": 1.01, "rev-vdW-DF2": 0.91}, {"member": "monolayer 1T-PtSe₂", "note": "A reacted structure lies 3.7 eV lower in r²SCAN+rVV10. Its own record lists doubts.", "r²SCAN+rVV10": 1.14, "PBEsol": 1.09, "rev-vdW-DF2": 0.95}, {"member": "monolayer MoSe₂", "r²SCAN+rVV10": 1.36, "PBEsol": 1.28, "rev-vdW-DF2": 1.14}, {"member": "monolayer MoS₂", "note": "Its own record lists doubts.", "r²SCAN+rVV10": 1.33, "PBEsol": 1.26, "rev-vdW-DF2": 1.12}, {"member": "monolayer MoTe₂", "note": "Its own record lists doubts.", "r²SCAN+rVV10": 1.32, "PBEsol": 1.25, "rev-vdW-DF2": 1.12}, {"member": "monolayer WSe₂", "note": "Its flat form's atoms differ in height by 0.9 Å, so that form isn't a level layer. Its own record lists doubts.", "r²SCAN+rVV10": 1.42, "PBEsol": 1.34, "rev-vdW-DF2": 1.2}, {"member": "monolayer WS₂", "note": "Its own record lists doubts.", "r²SCAN+rVV10": 1.42, "PBEsol": 1.34, "rev-vdW-DF2": 1.19}, {"member": "monolayer h-BN", "r²SCAN+rVV10": 1.57, "PBEsol": 1.56, "rev-vdW-DF2": 1.35}, {"member": "α-cristobalite SiO₂(101) with 2.4 OSiMe₃ and 2.4 OH per nm²", "note": "Its flat form's atoms differ in height by 1.0 Å, so that form isn't a level layer. Its heaped form reaches 3.6 Å deeper than the flat one, into the surface or a hollow of it, and so isn't a mound on top. A reacted structure lies 3.7 eV lower in r²SCAN+rVV10. Its own record lists doubts.", "r²SCAN+rVV10": 1.57, "PBEsol": 1.57, "rev-vdW-DF2": 1.37}, {"member": "α-cristobalite SiO₂(101) with 4.9 F per nm²", "note": "Its flat form's atoms differ in height by 1.0 Å, so that form isn't a level layer. A reacted structure lies 1.2 eV lower in r²SCAN+rVV10. Its own record lists doubts.", "r²SCAN+rVV10": 1.59, "PBEsol": 1.58, "rev-vdW-DF2": 1.38}, {"member": "α-cristobalite SiO₂(101) with 4.9 single silanols per nm²", "note": "Its flat form's atoms differ in height by 0.9 Å, so that form isn't a level layer. A reacted structure lies 1.3 eV lower in r²SCAN+rVV10. Its own record lists doubts.", "r²SCAN+rVV10": 1.44, "PBEsol": 1.44, "rev-vdW-DF2": 1.27}, {"member": "β-Si₃N₄(10-10) with 4.5 NH₂ and 4.5 NH per nm²", "note": "Its flat form's atoms differ in height by 1.0 Å, so that form isn't a level layer. Its own record lists doubts.", "r²SCAN+rVV10": 1.19, "PBEsol": 1.2, "rev-vdW-DF2": 1.04}, {"member": "θ-TaN(0001), with a full layer of NH in the places of the next N", "note": "A reacted structure lies 2.9 eV lower in PBEsol. Its own record lists doubts.", "PBEsol": 0.54, "r²SCAN+rVV10": 0.4, "RPBE": 0.58}]}]}